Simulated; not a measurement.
{"material": "Fm-3m PbSe(110) on I-43d Bi₄Si₃O₁₂(110)", "family": "junctions of semiconductors and insulators", "design": {"substrate": "Bi4Si3O12", "film": "PbSe", "fit": 1}, "method": "One abrupt interface between two stoichiometric slabs in vacuum, at 0 K, with the film strained to the substrate. Indices are on the axes of each space group's standard setting. Each crystal was relaxed beforehand in r²SCAN+rVV10 in VASP. The learned potential PET-MAD ranked its faces and endings, and with D3 chose the arrangement, and but for magnetic metals and some other magnets set the film's thinning and inner displacements and each slab's far face, which DFT holds as they are. r²SCAN+rVV10 in our DFT code (PAW, 480 eV, dipole correction) relaxed up to 6 Å on each side of the interface, and the same atoms of each slab alone, for up to three pairs of endings. The values are those of the pair with the highest work of separation less the cost of its two cuts, which is the potential's less what the bare slabs gain in DFT. Band edges are those of the unstrained bulk crystals in HSE06, plus any spin–orbit shift, lined up by the atoms' potentials in each slab's middle, and followed to the interface along any field there. The spin–orbit shifts of Bi₄Si₃O₁₂ and PbSe are HSE06's own, on that build. They're how far the whole zone's edges move, against the mean potential, when the coupling is turned on.", "check_against_measurements": {"summary": "The valence offsets were compared with published measurements on 103 pairs, whatever face was measured, and the conduction offsets on 40, many of them derived from measured gaps. They were 0.91 and 0.93 eV off (root mean square). Half of the valence offsets were within 0.38 eV, but 19 missed by over 1 eV, and the worst by 3.9 eV. Sorted afterwards, those with a face that is said to be made neutral by a partly filled plane, or with a warning of a field, did no better than predicting no change, and those with a gap of over 6 eV were about 1.2 eV off. The work and the dipole are unchecked. About a fifth of the library was added after this comparison: most of its magnets, ordered alloys and semimetals, every crystal of over 24 atoms, and those with Pr, Nd or a noble gas.", "properties": {"valence offset": {"bar": "missed, with a mean error in a change of 0.92 eV, against a bar of 0.35 and 1.76 for predicting no change", "least_change_taken_as_resolved": "0.95 eV"}, "conduction offset": {"bar": "missed, with a mean error in a change of 0.70 eV, against a bar of 0.35 and 1.42 for predicting no change", "least_change_taken_as_resolved": "0.95 eV"}}}, "known_limit": "Our DFT code often warns that a k-mesh, which is shifted off Γ, lacks the crystal's symmetry. For 107 bulk crystals with that warning, the HSE06 gaps were within 0.1 eV of VASP's. Its effect on the slabs is untested.", "warnings": ["Only those faces of Bi₄Si₃O₁₂ that have small cells were tried, so it may have one of lower energy.", "Nothing tests how far the two crystals would react in time, or whether this interface could be grown. Other faces, endings or oxygen contents can give very different values."], "caution": "Some of these results are doubtful; see the notes after them.", "substrate": {"formula": "Bi4Si3O12", "space_group": "I-43d", "lattice_lengths_A": [10.239, 10.239, 10.239], "face": "(110)", "cells_in_the_ending": 1, "outer_planes_before_relaxing": "O, Bi at 0.6 Å, O at 1.1 Å, BiSiO₂ at 1.7 Å (the cut goes through a plane of Bi₂, and leaves it partly filled, with Bi)", "on_the_relaxed_bare_face": "each element's outermost atom lies at a depth of 0.0 Å for O, 0.7 Å for Bi and 1.3 Å for Si", "hse06_gap_eV": 4.69, "r2scan_rvv10_gap_without_spin_orbit_coupling_eV": 4.54, "spin_orbit_coupling_included": true, "bare_ionisation_energy_eV": 7.23, "bare_electron_affinity_eV": 2.54}, "film": {"formula": "PbSe", "space_group": "Fm-3m", "lattice_lengths_A": [6.145, 6.145, 6.145], "face": "(110)", "cells_in_the_ending": 1, "outer_planes_before_relaxing": "PbSe, PbSe at 2.2 Å", "on_the_relaxed_bare_face": "each element's outermost atom lies at a depth of 0.0 Å for Se and 0.0 Å for Pb", "note": "The lattice lengths are the unstrained crystal's, and the bare levels the strained film's.", "hse06_gap_eV": 0.15, "r2scan_rvv10_gap_without_spin_orbit_coupling_eV": 0.57, "spin_orbit_coupling_included": true, "bare_ionisation_energy_eV": 4.59, "bare_electron_affinity_eV": 4.43}, "fit": "6 cells of PbSe(110) on 2 of Bi₄Si₃O₁₂(110), with [1-1-1] along [001], in 148.3 Å² and 322 atoms; the film is strained by −3.8% and −3.8% in the plane and +3.6% along its normal", "values": {"valence_offset_eV": 2.7, "conduction_offset_eV": -1.83, "work_of_separation_J_per_m2": 0.55, "shortest_distance_across_A": 2.39, "interface_dipole_eV": 0.06, "alignment": "straddling (type I), with the lower conduction edge in PbSe and the higher valence edge in PbSe"}, "standard_errors": {}, "definitions": {"valence_offset_eV": "The film's valence edge less the substrate's.", "conduction_offset_eV": "The film's conduction edge less the substrate's.", "work_of_separation_J_per_m2": "The energy to part the interface into two relaxed slabs, with the film still strained.", "shortest_distance_across_A": "The shortest distance between an atom of the substrate and one of the film.", "interface_dipole_eV": "How far joining raises the film's levels against the substrate's, from where a common vacuum level puts them."}, "search": ["the learned potential PET-MAD, with D3's dispersion, relaxed 32 placings, and has a work of separation of 0.60 J/m² for this one", "Bi₄Si₃O₁₂ ends, before relaxing and in one cell of its face, in O, Bi at 0.6 Å, O at 1.1 Å, BiSiO₂ at 1.7 Å (the cut goes through a plane of Bi₂, and leaves it partly filled, with Bi)", "PbSe ends, before relaxing and in one cell of its face, in PbSe, PbSe at 2.2 Å"], "other_endings": [], "bonding": "shortest distance across 2.39 Å (Pb–O, the film's atom first); contacts within 1.17 times their covalent radii and 0.7 Å of both atoms' shortest: Pb–O 3.4 per nm² at 2.39–2.44 Å, Se–Bi 1.3 per nm² at 2.76–2.85 Å, Pb–Bi 0.7 per nm² at 3.44 Å", "structure": {"cell_A": [[5.911, 8.36, 0.0], [-11.823, 8.36, 0.0], [0.0, 0.0, 56.0]], "symbols": "O Bi O Si O O Bi O O Si O O Bi O O Si O O Bi Bi O O Si O O Bi O O Si O O Bi O O Si O O Bi Bi O O Si O O Bi O O Si O O Bi O O Si O O Bi Bi O O Si O O Bi O O Si O O Bi O O Si O O Bi Bi O O Si O O Bi O O Si O O Bi O O Si O Bi O O Bi O Si O O Bi O O Si O O Bi O O Si O O Bi Bi O O Si O O Bi O O Si O O Bi O O Si O O Bi Bi O O Si O O Bi O O Si O O Bi O O Si O O Bi Bi O O Si O O Bi O O Si O O Bi O O Si O O Bi Bi O O Si O O Bi O O Si O O Bi O O Si O Bi O Pb Se Pb Se Pb Se Pb Se Pb Se Pb Se Pb Se Pb Se Pb Se Pb Se Pb Se Pb Se Pb Se Pb Se Pb Se Pb Se Pb Se Pb Se Pb Se Pb Se Pb Se Pb Se Pb Se Pb Se Pb Se Pb Se Pb Se Pb Se Pb Se Pb Se Pb Se Pb Se Pb Se Pb Se Pb Se Pb Se Pb Se Pb Se Pb Se Pb Se Pb Se Pb Se Pb Se Pb Se Pb Se Pb Se Pb Se Pb Se Pb Se Pb Se Pb Se Pb Se Pb Se Pb Se Pb Se Pb Se Pb Se Pb Se Pb Se Pb Se Pb Se Pb Se Pb Se Pb Se Pb Se Pb Se", "substrate_atoms": 190, "positions_from_the_learned_potential_A": [[-1.24, 4.66, 6.61], [-6.41, 13.18, 7.33], [-7.72, 11.58, 7.57], [-0.74, 3.81, 7.89], [-0.19, 2.3, 7.76], [-5.17, 12.06, 8.65], [0.67, 7.05, 8.23], [-7.64, 9.06, 8.48], [4.49, 8.1, 8.73], [-8.01, 10.59, 8.83], [0.28, 4.7, 8.84], [-9.59, 10.73, 9.27], [0.36, 1.0, 9.28], [-6.96, 13.91, 9.41], [2.39, 6.4, 9.26], [3.93, 6.91, 9.63], [-0.51, 7.37, 9.95], [-7.22, 11.0, 10.21], [-5.74, 12.49, 10.8], [1.61, 4.24, 10.52], [0.07, 2.56, 11.01], [3.82, 7.35, 11.2], [-0.73, 6.8, 11.47], [-5.27, 14.86, 11.67], [0.09, 5.42, 11.71], [-6.94, 9.03, 11.73], [-5.26, 10.43, 12.01], [-7.31, 12.96, 12.26], [-0.73, 2.07, 12.4], [-0.2, 7.9, 12.55], [-0.2, 0.61, 12.81], [-6.91, 15.31, 13.02], [2.12, 4.02, 13.06], [-7.96, 10.41, 13.09], [-8.13, 12.02, 13.29], [2.76, 8.21, 13.61], [-0.57, 3.07, 13.68], [0.48, 4.92, 14.2], [-9.87, 9.1, 14.2], [-2.05, 7.25, 14.71], [-7.59, 12.39, 14.78], [2.22, 7.84, 15.1], [2.38, 6.23, 15.3], [0.64, 8.2, 15.33], [-5.43, 11.13, 15.37], [-1.68, 4.79, 15.58], [1.28, 3.72, 15.84], [-2.22, 6.27, 16.01], [-5.79, 8.72, 16.17], [-6.75, 14.65, 16.43], [3.43, 4.86, 16.64], [-10.22, 9.61, 16.68], [-3.79, 10.59, 16.71], [0.74, 2.61, 16.91], [-6.48, 11.61, 17.23], [-1.35, 6.75, 17.3], [-8.83, 8.36, 17.82], [-4.39, 8.36, 17.82], [3.08, 6.75, 18.33], [0.91, 3.25, 18.4], [-6.65, 10.97, 18.72], [-8.22, 10.59, 18.92], [-5.79, 9.61, 18.95], [-1.0, 4.86, 18.99], [0.64, 6.29, 19.2], [-10.21, 8.69, 19.56], [2.21, 6.27, 19.58], [-6.15, 12.07, 19.82], [2.77, 4.83, 20.08], [-9.85, 11.07, 20.26], [5.05, 8.19, 20.38], [-2.03, 6.21, 20.39], [-2.18, 7.82, 20.59], [-0.04, 4.23, 20.93], [2.29, 7.35, 20.83], [-5.31, 9.22, 21.52], [-7.0, 13.24, 21.38], [-8.03, 11.35, 21.94], [-1.6, 8.22, 22.07], [-0.66, 3.66, 22.3], [-0.29, 2.06, 22.35], [-5.3, 12.41, 22.61], [0.76, 6.83, 22.36], [-7.12, 9.16, 23.11], [4.12, 8.22, 23.23], [-8.05, 10.49, 23.35], [-0.28, 4.51, 23.62], [-9.53, 10.06, 23.82], [-11.36, 8.99, 23.75], [-6.84, 14.37, 24.09], [2.49, 6.03, 23.25], [3.6, 6.91, 24.06], [-7.53, 11.47, 24.55], [-5.9, 12.66, 24.86], [2.95, 7.31, 25.49], [-4.19, 13.02, 6.61], [-3.45, 4.82, 7.33], [1.14, 11.58, 7.57], [-3.69, 12.17, 7.89], [-3.14, 10.66, 7.76], [-2.22, 3.7, 8.65], [-8.19, 7.05, 8.23], [1.23, 9.06, 8.48], [-4.37, 8.1, 8.73], [0.85, 10.59, 8.83], [-2.67, 13.06, 8.84], [-0.72, 10.73, 9.27], [-2.6, 9.36, 9.28], [-4.01, 5.55, 9.41], [-6.48, 6.4, 9.26], [-4.94, 6.91, 9.63], [-9.37, 7.37, 9.95], [1.65, 11.0, 10.21], [-2.78, 4.13, 10.8], [-1.34, 12.6, 10.52], [-2.89, 10.92, 11.01], [-5.05, 7.35, 11.2], [-9.6, 6.8, 11.47], [-2.31, 6.5, 11.67], [-2.86, 13.78, 11.71], [1.93, 9.03, 11.73], [-2.31, 2.07, 12.01], [-4.35, 4.6, 12.26], [-3.69, 10.43, 12.4], [-9.06, 7.9, 12.55], [-3.15, 8.97, 12.81], [-3.95, 6.95, 13.02], [-0.84, 12.38, 13.06], [0.91, 10.41, 13.09], [-5.17, 3.66, 13.29], [-6.11, 8.21, 13.61], [-3.53, 11.43, 13.68], [-2.48, 13.28, 14.2], [-1.0, 9.1, 14.2], [-5.0, 15.61, 14.71], [-4.63, 4.03, 14.78], [-6.65, 7.84, 15.1], [-6.48, 6.23, 15.3], [-8.22, 8.2, 15.33], [-2.48, 2.77, 15.37], [-4.63, 13.15, 15.58], [-1.68, 12.08, 15.84], [-5.17, 14.63, 16.01], [3.08, 8.72, 16.17], [-3.79, 6.29, 16.43], [-5.43, 4.86, 16.64], [-1.35, 9.61, 16.68], [-0.84, 2.23, 16.71], [-2.22, 10.97, 16.91], [-3.53, 3.25, 17.23], [-4.31, 15.11, 17.3], [0.04, 8.36, 17.82], [4.47, 8.36, 17.82], [-5.79, 6.75, 18.33], [-2.05, 11.61, 18.4], [2.22, 10.97, 18.72], [0.64, 10.59, 18.92], [3.08, 9.61, 18.95], [-3.95, 13.22, 18.99], [-8.22, 6.29, 19.2], [-1.29, 8.7, 19.53], [-6.66, 6.29, 19.64], [-3.13, 3.73, 19.76], [-6.11, 4.82, 20.12], [-1.0, 11.11, 20.25], [-3.74, 8.22, 20.35], [-5.13, 14.54, 20.25], [-5.19, 16.13, 20.57], [-3.22, 12.32, 20.83], [-6.52, 7.27, 20.98], [3.45, 9.23, 21.4], [-3.96, 4.82, 21.43], [1.07, 11.24, 21.88], [-10.57, 7.97, 22.09], [-3.66, 12.22, 22.39], [-3.48, 10.61, 22.76], [-2.3, 3.66, 22.39], [-7.82, 6.89, 22.87], [1.29, 8.82, 22.96], [-4.34, 8.06, 23.11], [0.87, 10.39, 23.28], [-2.86, 13.26, 23.31], [-0.68, 10.54, 23.65], [-2.29, 9.21, 23.83], [-3.56, 5.64, 23.82], [-6.12, 6.24, 23.87], [-4.65, 6.85, 24.16], [1.87, 10.88, 24.47], [-2.28, 4.11, 24.69], [-4.35, 7.36, 25.67], [-3.94, 5.43, 49.36], [-0.99, 5.43, 49.39], [-0.98, 7.52, 47.38], [-3.94, 7.52, 47.36], [-3.94, 5.43, 44.9], [-0.98, 5.43, 44.89], [-0.98, 7.52, 42.75], [-3.94, 7.52, 42.75], [-3.94, 5.43, 40.49], [-0.98, 5.43, 40.49], [-0.98, 7.52, 38.24], [-3.94, 7.52, 38.24], [-3.94, 5.43, 35.99], [-0.98, 5.43, 35.99], [-0.98, 7.52, 33.74], [-3.94, 7.52, 33.74], [-3.91, 5.32, 31.47], [-0.97, 5.42, 31.61], [-0.92, 7.65, 29.06], [-3.94, 7.54, 29.17], [-4.12, 5.51, 27.18], [-1.01, 5.69, 26.9], [-9.85, 9.61, 49.36], [-6.9, 9.61, 49.39], [-6.89, 11.7, 47.38], [1.97, 3.34, 47.36], [-9.85, 9.61, 44.9], [-6.89, 9.61, 44.89], [-6.89, 11.7, 42.75], [1.97, 3.34, 42.75], [-9.85, 9.61, 40.49], [-6.89, 9.61, 40.49], [-6.89, 11.7, 38.24], [1.97, 3.34, 38.24], [-9.85, 9.61, 35.99], [-6.89, 9.61, 35.99], [-6.89, 11.7, 33.74], [1.97, 3.34, 33.74], [-9.89, 9.68, 31.55], [-6.89, 9.59, 31.67], [-6.89, 11.65, 29.35], [1.95, 3.28, 29.19], [-9.67, 9.73, 27.11], [-6.89, 9.62, 27.27], [-3.94, 9.61, 49.36], [-0.99, 9.61, 49.39], [-0.98, 11.7, 47.38], [-3.94, 11.7, 47.36], [-3.94, 9.61, 44.9], [-0.98, 9.61, 44.89], [-0.98, 11.7, 42.75], [-3.94, 11.7, 42.75], [-3.94, 9.61, 40.49], [-0.98, 9.61, 40.49], [-0.98, 11.7, 38.24], [-3.94, 11.7, 38.24], [-3.94, 9.61, 35.99], [-0.98, 9.61, 35.99], [-0.98, 11.7, 33.74], [-3.94, 11.7, 33.74], [-3.91, 9.6, 31.6], [-0.98, 9.6, 31.6], [-0.94, 11.63, 29.11], [-3.93, 11.71, 29.28], [-4.01, 9.34, 26.97], [-1.02, 9.63, 27.04], [1.97, 5.43, 49.36], [-6.9, 13.79, 49.39], [4.93, 7.52, 47.38], [1.97, 7.52, 47.36], [1.97, 5.43, 44.9], [-6.89, 13.79, 44.89], [4.93, 7.52, 42.75], [1.97, 7.52, 42.75], [1.97, 5.43, 40.49], [-6.89, 13.79, 40.49], [4.93, 7.52, 38.24], [1.97, 7.52, 38.24], [1.97, 5.43, 35.99], [-6.89, 13.79, 35.99], [4.93, 7.52, 33.74], [1.97, 7.52, 33.74], [1.98, 5.49, 31.42], [-6.89, 13.88, 31.55], [4.86, 7.83, 29.0], [1.99, 7.37, 29.0], [2.08, 5.49, 26.77], [-6.87, 13.71, 27.34], [-3.94, 13.79, 49.36], [-6.9, 5.43, 49.39], [-6.89, 7.52, 47.38], [-9.85, 7.52, 47.36], [-3.94, 13.79, 44.9], [-6.89, 5.43, 44.89], [-6.89, 7.52, 42.75], [-9.85, 7.52, 42.75], [-3.94, 13.79, 40.49], [-6.89, 5.43, 40.49], [-6.89, 7.52, 38.24], [-9.85, 7.52, 38.24], [-3.94, 13.79, 35.99], [-6.89, 5.43, 35.99], [-6.89, 7.52, 33.74], [-9.85, 7.52, 33.74], [-3.94, 13.78, 31.53], [-6.9, 5.4, 31.62], [-6.91, 7.52, 29.28], [-9.9, 7.6, 29.17], [-3.81, 13.79, 27.38], [-6.93, 5.48, 27.21], [1.97, 9.61, 49.36], [-0.99, 1.25, 49.39], [-0.98, 3.34, 47.38], [-3.94, 3.34, 47.36], [1.97, 9.61, 44.9], [-0.98, 1.25, 44.89], [-0.98, 3.34, 42.75], [-3.94, 3.34, 42.75], [1.97, 9.61, 40.49], [-0.98, 1.25, 40.49], [-0.98, 3.34, 38.24], [-3.94, 3.34, 38.24], [1.97, 9.61, 35.99], [-0.98, 1.25, 35.99], [-0.98, 3.34, 33.74], [-3.94, 3.34, 33.74], [1.98, 9.62, 31.44], [-0.99, 1.28, 31.52], [-1.01, 3.56, 28.94], [-3.92, 3.28, 29.31], [2.08, 9.34, 26.37], [-1.01, 1.6, 26.77]], "relaxed_positions_A": [[-1.24, 4.66, 6.61], [-6.41, 13.18, 7.33], [-7.72, 11.58, 7.57], [-0.74, 3.81, 7.89], [-0.19, 2.3, 7.76], [-5.17, 12.06, 8.65], [0.67, 7.05, 8.23], [-7.64, 9.06, 8.48], [4.49, 8.1, 8.73], [-8.01, 10.59, 8.83], [0.28, 4.7, 8.84], [-9.59, 10.73, 9.27], [0.36, 1.0, 9.28], [-6.96, 13.91, 9.41], [2.39, 6.4, 9.26], [3.93, 6.91, 9.63], [-0.51, 7.37, 9.95], [-7.22, 11.0, 10.21], [-5.74, 12.49, 10.8], [1.61, 4.24, 10.52], [0.07, 2.56, 11.01], [3.82, 7.35, 11.2], [-0.73, 6.8, 11.47], [-5.27, 14.86, 11.67], [0.09, 5.42, 11.71], [-6.94, 9.03, 11.73], [-5.26, 10.43, 12.01], [-7.31, 12.96, 12.26], [-0.73, 2.07, 12.4], [-0.2, 7.9, 12.55], [-0.2, 0.61, 12.81], [-6.91, 15.31, 13.02], [2.12, 4.02, 13.06], [-7.96, 10.41, 13.09], [-8.13, 12.02, 13.29], [2.76, 8.21, 13.61], [-0.57, 3.07, 13.68], [0.48, 4.92, 14.2], [-9.87, 9.1, 14.2], [-2.05, 7.25, 14.71], [-7.59, 12.39, 14.78], [2.22, 7.84, 15.1], [2.38, 6.23, 15.3], [0.64, 8.2, 15.33], [-5.43, 11.13, 15.37], [-1.68, 4.79, 15.58], [1.28, 3.72, 15.84], [-2.22, 6.27, 16.01], [-5.79, 8.72, 16.17], [-6.75, 14.65, 16.43], [3.43, 4.86, 16.64], [-10.22, 9.61, 16.68], [-3.79, 10.59, 16.71], [0.74, 2.61, 16.91], [-6.48, 11.61, 17.23], [-1.35, 6.75, 17.3], [-8.83, 8.36, 17.82], [-4.39, 8.36, 17.82], [3.08, 6.75, 18.33], [0.91, 3.25, 18.4], [-6.65, 10.97, 18.72], [-8.22, 10.59, 18.92], [-5.79, 9.61, 18.95], [-1.0, 4.86, 18.99], [0.64, 6.29, 19.2], [-10.22, 8.68, 19.5], [2.21, 6.27, 19.59], [-6.14, 12.08, 19.79], [2.77, 4.82, 20.07], [-9.83, 11.1, 20.27], [5.05, 8.2, 20.34], [-2.0, 6.21, 20.39], [-2.18, 7.83, 20.55], [-0.04, 4.19, 20.9], [2.28, 7.35, 20.84], [-5.29, 9.24, 21.54], [-6.95, 13.24, 21.42], [-7.98, 11.33, 21.87], [-1.57, 8.27, 22.01], [-0.66, 3.61, 22.28], [-0.29, 2.01, 22.35], [-5.29, 12.4, 22.59], [0.79, 6.83, 22.4], [-7.01, 9.23, 23.14], [4.16, 8.18, 23.2], [-8.03, 10.51, 23.31], [-0.24, 4.47, 23.59], [-9.51, 10.0, 23.66], [-11.33, 8.93, 23.74], [-6.8, 14.34, 24.07], [2.53, 6.0, 23.22], [3.64, 6.87, 24.05], [-7.66, 11.57, 24.49], [-5.97, 12.61, 24.97], [2.96, 7.29, 25.45], [-4.19, 13.02, 6.61], [-3.45, 4.82, 7.33], [1.14, 11.58, 7.57], [-3.69, 12.17, 7.89], [-3.14, 10.66, 7.76], [-2.22, 3.7, 8.65], [-8.19, 7.05, 8.23], [1.23, 9.06, 8.48], [-4.37, 8.1, 8.73], [0.85, 10.59, 8.83], [-2.67, 13.06, 8.84], [-0.72, 10.73, 9.27], [-2.6, 9.36, 9.28], [-4.01, 5.55, 9.41], [-6.48, 6.4, 9.26], [-4.94, 6.91, 9.63], [-9.37, 7.37, 9.95], [1.65, 11.0, 10.21], [-2.78, 4.13, 10.8], [-1.34, 12.6, 10.52], [-2.89, 10.92, 11.01], [-5.05, 7.35, 11.2], [-9.6, 6.8, 11.47], [-2.31, 6.5, 11.67], [-2.86, 13.78, 11.71], [1.93, 9.03, 11.73], [-2.31, 2.07, 12.01], [-4.35, 4.6, 12.26], [-3.69, 10.43, 12.4], [-9.06, 7.9, 12.55], [-3.15, 8.97, 12.81], [-3.95, 6.95, 13.02], [-0.84, 12.38, 13.06], [0.91, 10.41, 13.09], [-5.17, 3.66, 13.29], [-6.11, 8.21, 13.61], [-3.53, 11.43, 13.68], [-2.48, 13.28, 14.2], [-1.0, 9.1, 14.2], [-5.0, 15.61, 14.71], [-4.63, 4.03, 14.78], [-6.65, 7.84, 15.1], [-6.48, 6.23, 15.3], [-8.22, 8.2, 15.33], [-2.48, 2.77, 15.37], [-4.63, 13.15, 15.58], [-1.68, 12.08, 15.84], [-5.17, 14.63, 16.01], [3.08, 8.72, 16.17], [-3.79, 6.29, 16.43], [-5.43, 4.86, 16.64], [-1.35, 9.61, 16.68], [-0.84, 2.23, 16.71], [-2.22, 10.97, 16.91], [-3.53, 3.25, 17.23], [-4.31, 15.11, 17.3], [0.04, 8.36, 17.82], [4.47, 8.36, 17.82], [-5.79, 6.75, 18.33], [-2.05, 11.61, 18.4], [2.22, 10.97, 18.72], [0.64, 10.59, 18.92], [3.08, 9.61, 18.95], [-3.95, 13.22, 18.99], [-8.22, 6.29, 19.2], [-1.31, 8.7, 19.47], [-6.66, 6.29, 19.65], [-3.13, 3.75, 19.73], [-6.13, 4.82, 20.12], [-0.99, 11.13, 20.27], [-3.74, 8.21, 20.3], [-5.15, 14.54, 20.2], [-5.2, 16.13, 20.53], [-3.23, 12.28, 20.8], [-6.55, 7.3, 20.98], [3.47, 9.23, 21.43], [-3.91, 4.8, 21.49], [1.09, 11.22, 21.86], [-10.58, 7.93, 22.05], [-3.66, 12.23, 22.37], [-3.46, 10.64, 22.79], [-2.29, 3.61, 22.33], [-7.77, 6.92, 22.92], [1.31, 8.82, 22.96], [-4.31, 8.06, 23.05], [0.89, 10.4, 23.28], [-2.82, 13.3, 23.22], [-0.68, 10.56, 23.59], [-2.25, 9.22, 23.81], [-3.46, 5.67, 23.78], [-6.04, 6.18, 23.75], [-4.58, 6.84, 24.1], [1.88, 10.89, 24.47], [-2.14, 4.13, 24.79], [-4.35, 7.37, 25.6], [-3.93, 5.48, 49.25], [-0.98, 5.48, 49.28], [-0.98, 7.57, 47.28], [-3.93, 7.57, 47.26], [-3.93, 5.48, 44.79], [-0.97, 5.48, 44.79], [-0.97, 7.57, 42.64], [-3.93, 7.57, 42.64], [-3.93, 5.48, 40.39], [-0.97, 5.48, 40.39], [-0.97, 7.57, 38.14], [-3.93, 7.57, 38.14], [-3.93, 5.48, 35.89], [-0.97, 5.48, 35.89], [-0.97, 7.57, 33.64], [-3.93, 7.57, 33.64], [-3.9, 5.36, 31.4], [-0.97, 5.49, 31.46], [-0.9, 7.75, 29.03], [-3.91, 7.56, 29.08], [-4.12, 5.54, 27.12], [-0.96, 5.9, 26.69], [-9.84, 9.66, 49.25], [-6.89, 9.66, 49.28], [-6.89, 11.75, 47.28], [1.98, 3.39, 47.26], [-9.84, 9.66, 44.79], [-6.88, 9.66, 44.79], [-6.89, 11.75, 42.64], [1.98, 3.39, 42.64], [-9.84, 9.66, 40.39], [-6.89, 9.66, 40.39], [-6.89, 11.75, 38.14], [1.98, 3.39, 38.14], [-9.84, 9.66, 35.89], [-6.89, 9.66, 35.89], [-6.89, 11.75, 33.64], [1.98, 3.39, 33.64], [-9.86, 9.71, 31.51], [-6.88, 9.65, 31.54], [-6.87, 11.68, 29.25], [1.95, 3.29, 29.12], [-9.68, 9.71, 27.09], [-6.87, 9.69, 27.1], [-3.93, 9.66, 49.25], [-0.98, 9.66, 49.28], [-0.98, 11.75, 47.28], [-3.93, 11.75, 47.26], [-3.93, 9.66, 44.79], [-0.97, 9.66, 44.79], [-0.97, 11.75, 42.64], [-3.93, 11.75, 42.64], [-3.93, 9.66, 40.39], [-0.97, 9.66, 40.39], [-0.97, 11.75, 38.14], [-3.93, 11.75, 38.14], [-3.93, 9.66, 35.89], [-0.97, 9.66, 35.89], [-0.97, 11.75, 33.64], [-3.93, 11.75, 33.64], [-3.9, 9.65, 31.54], [-0.98, 9.66, 31.46], [-0.9, 11.71, 29.04], [-3.9, 11.72, 29.16], [-3.98, 9.39, 26.91], [-0.97, 9.71, 26.97], [1.98, 5.48, 49.25], [-6.89, 13.84, 49.28], [4.94, 7.57, 47.28], [1.98, 7.57, 47.26], [1.98, 5.48, 44.79], [-6.88, 13.84, 44.79], [4.94, 7.57, 42.64], [1.98, 7.57, 42.64], [1.98, 5.48, 40.39], [-6.89, 13.84, 40.39], [4.94, 7.57, 38.14], [1.98, 7.57, 38.14], [1.98, 5.48, 35.89], [-6.89, 13.84, 35.89], [4.94, 7.57, 33.64], [1.98, 7.57, 33.64], [1.97, 5.52, 31.39], [-6.88, 14.0, 31.34], [4.87, 7.81, 29.15], [2.0, 7.35, 28.93], [2.07, 5.45, 26.71], [-6.87, 13.8, 27.29], [-3.93, 13.84, 49.25], [-6.89, 5.48, 49.28], [-6.89, 7.57, 47.28], [-9.84, 7.57, 47.26], [-3.93, 13.84, 44.79], [-6.88, 5.48, 44.79], [-6.89, 7.57, 42.64], [-9.84, 7.57, 42.64], [-3.93, 13.84, 40.39], [-6.89, 5.48, 40.39], [-6.89, 7.57, 38.14], [-9.84, 7.57, 38.14], [-3.93, 13.84, 35.89], [-6.89, 5.48, 35.89], [-6.89, 7.57, 33.64], [-9.84, 7.57, 33.64], [-3.9, 13.81, 31.48], [-6.88, 5.47, 31.49], [-6.88, 7.58, 29.19], [-9.88, 7.61, 29.13], [-3.78, 13.84, 27.32], [-6.92, 5.55, 27.08], [1.98, 9.66, 49.25], [-0.98, 1.3, 49.28], [-0.98, 3.39, 47.28], [-3.93, 3.39, 47.26], [1.98, 9.66, 44.79], [-0.97, 1.3, 44.79], [-0.97, 3.39, 42.64], [-3.93, 3.39, 42.64], [1.98, 9.66, 40.39], [-0.97, 1.3, 40.39], [-0.97, 3.39, 38.14], [-3.93, 3.39, 38.14], [1.98, 9.66, 35.89], [-0.97, 1.3, 35.89], [-0.97, 3.39, 33.64], [-3.93, 3.39, 33.64], [1.99, 9.67, 31.41], [-0.98, 1.38, 31.4], [-0.99, 3.69, 28.81], [-3.87, 3.28, 29.22], [2.13, 9.35, 26.34], [-0.98, 1.79, 26.55]], "largest_force_eV_per_A": 0.053}, "notes_on_the_results": {"warnings": ["Bi₄Si₃O₁₂'s bare levels, and so the dipole, are those of its partly filled plane, and may be far from a real surface's. So may the line-up, where the crystals hardly bond.", "Spin–orbit coupling may close or invert PbSe's gap, so its edges may be out by a few tenths of an eV.", "Alone, the slab of Bi₄Si₃O₁₂ has rearranged, moving an atom of O by 1.2 Å. Its bare levels are that slab's, and the work is measured against it.", "The comparison with measurements had no search of the whole zone, and took every spin–orbit shift from r²SCAN, so it doesn't test how the edges of Bi₄Si₃O₁₂ and PbSe are found here."]}, "run_times": ["structure search with the learned potential PET-MAD and D3 (322 atoms): 1,519 s on 16 vCPUs (AMD EPYC).", "r²SCAN+rVV10 potentials and edges of a bulk crystal in our DFT code, 2 runs (2 to 38 atoms): 4 to 25 s each on 16 vCPUs (AMD EPYC).", "HSE06 band edges of a bulk crystal in our DFT code (38 atoms): 42 s on 60 vCPUs (AMD EPYC).", "HSE06 band edges of a bulk crystal in our DFT code (2 atoms): 6 s on 16 vCPUs (AMD EPYC).", "r²SCAN+rVV10 relaxation of a slab in our DFT code (322 atoms): 2,509 s on 60 vCPUs (Intel Xeon).", "r²SCAN+rVV10 single point of a slab in our DFT code (322 atoms): 425 s on 60 vCPUs (Intel Xeon).", "r²SCAN+rVV10 relaxation of a slab in our DFT code, 2 runs (132 to 190 atoms): 300 to 426 s each on 16 vCPUs (Intel Xeon).", "r²SCAN+rVV10 single point of a slab in our DFT code, 2 runs (132 to 190 atoms): 119 to 141 s each on 16 vCPUs (AMD EPYC).", "HSE06 band edges of Bi₄Si₃O₁₂, at listed points and over the zone, in our DFT code (38 atoms): 83 s on 16 vCPUs (Intel Xeon).", "HSE06 band edges of Bi₄Si₃O₁₂ over the zone, without and with spin–orbit coupling, each started from r²SCAN, in our DFT code (38 atoms): 3,776 s on 16 vCPUs (Intel Xeon).", "HSE06 band edges of PbSe, at listed points and over the zone, in our DFT code (2 atoms): 9 s on 16 vCPUs (Intel Xeon).", "HSE06 band edges of PbSe over the zone, without and with spin–orbit coupling, each started from r²SCAN, in our DFT code (2 atoms): 41 s on 16 vCPUs (Intel Xeon)."]}